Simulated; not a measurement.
{"reaction": "W(CH3)6 + Cl → W(CH2)(CH3)5 + HCl", "what": "Abstraction in the gas: Cl takes H from C.", "about": "One reaction of two uncharged molecules in the gas. The first is a precursor for atomic layer or chemical vapour deposition, a fragment of one or the product of its earlier exchanges, and the other a co-reactant, etchant, by-product or radical that it may meet. Such reactions run where doses overlap, and are only analogues of those on a surface. The reaction was listed by rule, so the same pair may react faster in another way, and its molecules may never have been made. Each is taken as a monomer, though some, such as BH3 and many of Al's, dimerise. Formulas show which atoms are joined, and no multiple bonds.", "method": {"program": "PySCF 2.15.1, in Gaussian basis sets with density fitting. Elements beyond Kr have scalar-relativistic core potentials, and lighter ones no relativity.", "search": "The learned potential OrbMol-v2 searched each molecule's shapes, conformers and spins. It sought the path from random guesses with the bonds half made, and by drawing the free molecules together, and followed each saddle down on both sides. Isomers of one complex are taken to interconvert freely.", "structures": "The lowest few forms of each molecule and the lowest path's saddles were relaxed in ωB97X-D3(BJ), in def2-TZVP with def2-SVP on C and H. So were that path's intermediates, and the reactants' complex and the deepest one where the potential binds them by over 34 kJ/mol, in one whole spin. That functional also gave the harmonic vibrations (by finite differences), the dipoles, the Mayer bond orders and the Hirshfeld charges, whose free atoms are spherical, spin-restricted Hartree–Fock ones.", "energies": "Single points on those structures in def2-TZVPD, with no counterpoise correction. ωB97M-V is the main method, and each molecule has the spin that is lowest in it. Open shells are unrestricted, and so is a singlet saddle, pair's complex or molecule with a partly filled d shell, where ωB97X-D3(BJ) finds that lower. Those states were tested for stability only in that functional, from which the others start. The d⁰ molecules of Cr, Ru and Os were tested too, unless a doubt says otherwise, but are taken as open shells only where all four functionals prefer that by 8 kJ/mol or more, since exact exchange favours it. Other singlet molecules are restricted and untested. r²SCAN has no exact exchange, and usually puts barriers too low. Spin–orbit coupling is left out, but for the levels of free O, OH and halogen atoms, which are from separate first-order PBE0 runs in our DFT code.", "thermal_terms": "Ideal gases at 1 bar, of rigid rotors with unscaled harmonic vibrations, each in one conformer. The entropy of modes under about 100 cm⁻¹ is damped by Grimme's formula. All the methods share these terms.", "rates": "Transition-state theory from the free reactants over each saddle, with Eckart's tunnelling. That is in series with their meeting, as hard spheres 5 Å across, and with the products' parting, by detailed balance with such a meeting (or for a single product, with its falling apart at kT/h). They're forward rates, in the limit of high pressure, with any complex in a steady state. An error of 10 kJ/mol changes one eightfold at 300 °C. The shared entropies' error can be tenfold too, and isn't in the spread."}, "known_errors": ["Against measurements on small molecules, ωB97M-V missed three of our five marks. Its reaction enthalpies are off by 7 kJ/mol on average (8%) in 27 cases with no transition metal, which passed, and by 20 (24%) in 14 with one, which missed. Its 16 rates of abstraction are off threefold on average, which passed. Its 12 other rates are off twentyfold, and their changes between like cases by 106%, which missed. The worst are its only two of transition metals: Ti(NMe2)4 with NH3 is ten million times too slow, for no known reason, and Fe(CO)4 with H2, which changes spin, 20,000 times too fast. Its 20 activation energies are off by 7 kJ/mol (42%), which missed. In that order CCSD(T), which lacks that Ti case, is off by 6%, 16%, elevenfold, eightfold and 21%. Four more cases have no calculated rate. Nearly all the rates are of silanes and germanes, and none is of Mo, W, Ru, Rh or Ir, nor of an exchange between centres, a silylation, an addition to an oxo or a transfer of O.", "In 47 random cases with a rate, most of them small, a separate search from other random starts gave one over ten times higher in 1 (2%), by 300,000 times, and over ten times lower in 2.", "DFT refines only the potential's lowest saddle for a stage, unless that fails. "], "molecules": {"W(CH3)6": {"spin": "singlet", "reacting_bonds": ["C–H 1.10 Å, order 0.94"], "charges_e": ["W +0.64", "C -0.24"], "dipole_D": 1.19, "symmetry_number": 3}, "Cl": {"spin": "doublet", "dipole_D": 0.0, "symmetry_number": 1}, "W(CH2)(CH3)5": {"spin": "doublet", "charges_e": ["W +0.63"], "dipole_D": 0.59, "symmetry_number": 1}, "HCl": {"spin": "singlet", "reacting_bonds": ["Cl–H 1.28 Å, order 0.99"], "charges_e": ["Cl -0.13"], "dipole_D": 1.26, "symmetry_number": 1}}, "reaction_enthalpy_at_298_K_kJ_mol": {"ωB97M-V": -25.8, "PW6B95-D3(BJ)": -28.2, "PBE0-D3(BJ)": -31.8, "r²SCAN-D4": -42.1, "range": "16.3 kJ/mol, 51% of their mean size", "signs": "agree"}, "of_which_zero_point_kJ_mol": -19.9, "reaction_entropy_at_298_K_J_mol_K": 46.4, "ωB97M-V_reaction_free_energy_at_1_bar_kJ_mol": {"100 °C": -42.9, "200 °C": -47.2, "300 °C": -51.6, "400 °C": -55.9}, "paths": [{"whole_spin": "doublet", "tries": 208, "path": "The lowest found. A lower one may exist.", "stages": [{"imaginary_mode_cm-1": "995i", "enthalpy_over_the_free_reactants_at_298_K_kJ_mol": {"ωB97M-V": -38.4, "PW6B95-D3(BJ)": -51.8, "PBE0-D3(BJ)": -60.8, "r²SCAN-D4": -74.5, "range": "36.1 kJ/mol, 64% of their mean size", "signs": "agree"}, "of_which_zero_point_kJ_mol": -16.6, "entropy_at_298_K_J_mol_K": -117.7, "parting": ["C–H 1.37 Å, order 0.43"], "forming": ["Cl–H 1.50 Å, order 0.56"], "other_bonds_between_the_two": ["W–Cl 3.71 Å, order 0.13"], "charge_on_the_first_reactants_atoms_e": 0.21, "spin_on_them": 0.66, "structure_Å": "W 0.00 0.00 0.00; C -0.08 -2.10 -0.21; H -0.49 -2.51 -1.14; H 0.97 -2.41 -0.11; H -0.64 -2.50 0.65; C -1.22 1.17 1.37; H -2.09 1.69 0.95; H -0.58 1.91 1.88; H -1.57 0.45 2.13; C 1.14 -0.03 1.79; H 1.63 0.95 1.93; H 1.93 -0.78 1.64; H 0.59 -0.28 2.71; C 1.75 0.29 -1.16; H 2.20 1.29 -1.20; H 2.49 -0.42 -0.75; H 1.50 -0.04 -2.19; C -2.07 -0.33 -0.59; H -2.79 0.48 -0.78; H -1.69 -0.62 -1.88; H -2.57 -1.24 -0.24; C -0.46 1.76 -1.17; H -0.19 1.63 -2.23; H 0.21 2.52 -0.73; H -1.49 2.14 -1.11; Cl -1.37 -0.96 -3.31"}], "lowest_complexes_found": [{"what": "the reactants' complex", "enthalpy_over_the_free_reactants_at_298_K_kJ_mol": {"ωB97M-V": -31.0, "PW6B95-D3(BJ)": -48.6, "PBE0-D3(BJ)": -54.9, "r²SCAN-D4": -69.6, "range": "38.6 kJ/mol, 76% of their mean size", "signs": "agree"}, "entropy_at_298_K_J_mol_K": -112.9, "parting": ["C–H 1.22 Å, order 0.60"], "forming": ["Cl–H 1.65 Å, order 0.39"], "other_bonds_between_the_two": ["W–Cl 3.76 Å, order 0.13", "C–Cl 2.86 Å, order 0.13"], "charge_on_the_first_reactants_atoms_e": 0.19, "spin_on_them": 0.5}]}], "rates": {"°C": [100, 200, 300, 400], "log10_rate_constant_cm3_per_molecule_and_s": {"ωB97M-V": [-9.4, -9.4, -9.4, -9.5], "PW6B95-D3(BJ)": [-9.4, -9.4, -9.3, -9.3], "PBE0-D3(BJ)": [-9.4, -9.4, -9.3, -9.3], "r²SCAN-D4": [-9.4, -9.4, -9.3, -9.3], "range": [0.0, 0.0, 0.1, 0.2]}, "ωB97M-V_log10_chance_per_collision": [0.0, 0.0, -0.1, -0.3], "ωB97M-V_limited_at_300_°C_by": "the reactants' meeting, so this is only a ceiling, and the need to line up can make the real rate far lower", "ωB97M-V_tunnelling_factor_at_the_highest_saddle": [1.0, 1.0, 1.0, 1.0]}, "doubts": ["Some of these results are doubtful; see the notes after them."], "notes_on_the_results": {"doubts": ["In ωB97X-D3(BJ) W(CH2)(CH3)5 has a doublet form at least 208 kJ/mol lower, in which a new C–C bond has formed, so it may not last.", "Its highest saddle lies below the free reactants in electronic energy, where transition-state theory overstates the rate. No barrier was sought on the way into the complex before it."]}, "run_times": ["search over shapes, conformers and spins, with the learned potential OrbMol-v2 (25 atoms): 59 s on 16 vCPUs (Intel Xeon).", "ωB97X-D3(BJ) relaxations and vibrations, and single points in four functionals, in PySCF, 2 runs (24 to 25 atoms): 1,721 to 3,377 s each on 8 vCPUs (AMD EPYC, Intel Xeon).", "ωB97X-D3(BJ) relaxations and vibrations, and single points in four functionals, in PySCF, 2 runs (1 to 2 atoms): 4 to 8 s each on 4 vCPUs (AMD EPYC).", "search over shapes, conformers and spins, with the learned potential OrbMol-v2, 2 runs (2 to 24 atoms): 10 to 138 s each on 4 vCPUs (AMD EPYC).", "search for a reaction's path, with the learned potential OrbMol-v2, 2 runs (26 atoms): 1,075 to 1,230 s each on 16 vCPUs (AMD EPYC).", "ωB97X-D3(BJ) saddle search and vibrations, and single points in four functionals, in PySCF, 2 runs (26 atoms): 5,926 to 14,469 s each on 8 vCPUs (AMD EPYC).", "ωB97X-D3(BJ) relaxation of a complex, its vibrations, and single points in four functionals, in PySCF (26 atoms): 4,160 s on 8 vCPUs (AMD EPYC)."]}